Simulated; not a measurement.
{"formula": "VPd3", "space_group": "I4/mmm", "property": "magnetic ground state among collinear orders", "method": {"name": "r²SCAN", "program": "dft", "known_error": "On metals of V to Ni other than oxides and halides in our tests, it told rightly whether a magnet has a net moment or is an antiferromagnet in 82 of 96, made strong magnets' net moments 14% too large on average, and gave moments to 13 of 22 that have no magnetic order. Its competing phases and elements may have used any of our builds. Put on one zero, their energies agreed within 0.13 meV per atom in nine of ten, but about one magnetic run in fifty ended in another state."}, "notes": ["The moments are spins alone, and a site's is that within a sphere whose radius is about 0.4 of its atom's shortest bond.", "A label such as Pd3 counts that element's sites, in the structure's order.", "A crystal with this formula and space group has been made, but this one began from another, predicted structure, and needn't have the same arrangement of atoms.", "Plain r²SCAN's moments in the antiferromagnetic metals that we tested were about right where the measured ones are large, but 1 to 2 μB too high where those are about 2 μB or less. Plain r²SCAN also gives moments, small or large, to many metals that have no magnetic order."], "caution": "Some of these results are doubtful; see the notes after them.", "structure": {"cell": {"a": 3.87, "c": 15.568}, "sites": [["V", "4e", 0, 0, 0.1279], ["Pd", "4c", 0, 0.5, 0], ["Pd", "4d", 0, 0.5, 0.25], ["Pd", "4e", 0, 0, 0.3764]], "relaxed_in": "r²SCAN", "starting_structure": "a guess, made by putting other elements into another crystal's structure, and relaxing or resizing it with learned potentials"}, "values": {"magnetic_order": "antiferromagnetic", "kind_of_order_is_decided_in_this_method": true, "net_moment_μB_per_formula_unit": 0.0, "site_moments_μB": {"V": [1.8, -1.8], "Pd3": [0.04, -0.04]}, "list_of_orders": [{"order": "the ground state's order (spins opposed in all of the V–V pairs at 3.86 Å, all at 4.00 Å and half at 4.67 Å)", "energy_meV_per_magnetic_atom": -61}, {"order": "spins opposed in all of the V–V pairs at 3.86 Å, none at 4.00 Å and half at 4.67 Å", "energy_meV_per_magnetic_atom": -53}, {"order": "spins opposed in none of the V–V pairs at 3.86 Å, all at 4.00 Å and all at 4.67 Å", "energy_meV_per_magnetic_atom": -35}, {"order": "spins opposed in half of the V–V pairs at 3.86 Å, none at 4.00 Å and half at 4.67 Å", "energy_meV_per_magnetic_atom": -25}, {"order": "parallel spins", "energy_meV_per_magnetic_atom": 0}]}, "ground_state": {"method": "r²SCAN", "program": "dft", "energy_above_hull_meV_per_atom": 0}, "notes_on_the_results": {"notes": ["By their coarse meshes of k-points, the list's energies can be several meV off.", "Spins are opposed in all of the V–V pairs at 3.87 Å and in all at 3.98 Å.", "This is the lowest state found from nine collinear starts. The list's distances and energies, per V, are from rougher runs with fewer k-points, on the structure relaxed from parallel spins. With the two compared states relaxed and with the full k-points, this state lies 63 meV per V below parallel spins. The list leaves out further states, from −18.6 up."]}}